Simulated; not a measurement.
{"series": "Thermal ALD on Ru(10-11) with N2H4", "what_changes": "the metal's precursor", "about": "These values are gathered from the members' own records, and the series may have further members that aren't given here. A pair of members is compared in the methods that have both. The methods disagree on it if two put it in opposite orders, each by more than any stated margin, and it's otherwise too close to tell if one is within that margin. Signs are counted likewise. A percentage is null where the mean size is within the margin. Agreement between methods doesn't show that they're right.", "quantities": [{"quantity": "the lowest temperature at which the film grows, limited or not, in K", "methods_and_checks": ["Our own mean-field simulations of thermal ALD on one face of the film, every 25 °C from 50 to 650 °C, with rate constants from plane-wave DFT: rev-vdW-DF2's structures and vibrations, and each functional's single points. The model has only the film's own surface and buries free carbon only where a quantity says so, so it can miss the decomposition that ends a real window. It assumes that by-products never return, so that an uphill cycle can run, that a dose of Si or B limits itself, and that just one layer of a compound film can react in a cycle, and mixes freely. It also assumes that H and a co-reactant's own species don't crowd the precursor's, though in DFT's layers they do. Many windows rest on that, so a note gives rev-vdW-DF2's value with shared crowding where it differs. Each cycle has its own list of steps, whose choice can change a carbon-bearing precursor's growth hundreds of times, and decide whether there is any. A full layer can jam, since a step's products need their whole size in it, which can give a false lack of growth. Growth can be very sensitive to those sizes: making one residue 7% smaller cut one cycle's a hundredfold, and giving fragments that differ only in H their own sizes, in place of one, moved some onsets by over 200 K, in several functionals alike. Growth counts as the film's where it's near its composition, the precursor doesn't go on depositing with its residues, and no one foreign solid stays favoured, with over one atom a nm² of its foreign elements on the face, through all the doses (in unlimited growth, the precursor's) of the last cycle, or of most of the last ones where they swing. One usually is after some dose, so a real film may be impure. Growth doesn't count as self-limited where a longer dose of the precursor, or of a co-reactant with Al or Zn, was found to raise the deposit steeply, to several layers. All four functionals put every checked deposition from a halide, a carbonyl or RuO4 too far uphill, by about half of its enthalpy's mean size, so a lack of growth, or etching, may be false even where they agree. This model missed our pass mark against published processes (70% of each outcome right, and temperatures within 50 K, better than guessing their median and 75% in order). So did an earlier version, whose cases guided its changes. It ran at its own doses, on flat faces, and is fitted to no case, but wasn't built blind to any. Growth counted, self-limited or not, at any temperature that the paper tried, unless one foreign solid stayed favoured. The figures are rev-vdW-DF2's. Its new cases are too few for a pass. Of 6 processes that grew the metal, it grew it in 3, but all of those are just old cases with one more dose. In 6 that grew an oxide or a nitride, it grew no metal, but nothing else either. For 7 precursors, its temperatures of decomposition were a mean 219 K from the published ones (42% of the absolute temperature; +162 K with its sign), or 120 K (23%; +40 K) if their carbon can become graphite, against 85 K for guessing their median. Many of the published ones are only upper bounds, and one is disputed. On the old cases, which are no test of the changes, it grew the metal in 19 of the 24 that did (RPBE in 4, and rev-vdW-DF2 in 2 if every adsorbate crowds every other), and wrongly in 3 of the 11 that didn't. It was off by 78 K (16%; +58 K) in 18 lowest reported temperatures of growth, against 47 K for guessing, and by 267 K (50%; +255 K) in 8 of decomposition, or 126 K (24%; +37 K) with graphite, against 86 K. Temperatures outside 50 to 650 °C count as those ends, and without graphite 9 of the 15 precursors didn't decompose below 650 °C. Most of the processes that grew the metal burn the ligands of Ru, Rh or Ir, and none confirms the model's growth from a chloride, or of a silicide or an aluminide. The model also missed our pass mark on published processes for Co, Cu, Ni, Pt, W and four nitrides, with no silicide or aluminide among them. They were listed beforehand, but the model was then changed after runs on closely related cycles, and a few weren't calculated. In rev-vdW-DF2 it grew the metal in 13 of 15 that did (7 if every adsorbate crowds every other, and 4 in RPBE), though two of those were only a Cu precursor's own decomposition. The count stayed at 13 until more of nitrogen's steps were added, which made it 14, but that came after these results had been seen, so the gain is no test. It grew the metal in just 2 of 12 more that had been set aside as poorer tests. It grew a conducting nitride in 2 of 10 that did, and only from 450 °C. Of 28 that gave an oxide, another nitride or nothing, it wrongly grew the conductor in 11 (4 with that crowding), and nothing in 14. With O₂ or O₃ as the only co-reactant, all 12 processes of Co, Cu, Ni and W really gave oxides, but it gave the metal in 7. It was off by a mean 122 K (23% of the absolute temperature; +89 K with its sign) in 11 lowest reported temperatures of growth, most of all on the nitrides, against 79 K for guessing their median. In 11 temperatures of decomposition, many only bounds and none on Cu or Ni, it was off by 264 K (51%; +264 K), or 135 K (26%; +84 K) with graphite, against 66 K. Those figures count as 650 °C the 2 that didn't grow below that, and the 7 that didn't decompose (1 with graphite)."], "members": [{"member": "Ru(C2H5)Cp(CO)2", "note": "With shared crowding, 748 K. The cycles already deposit from 623 K in rev-vdW-DF2 (solid C) and 648 K in r²SCAN+rVV10 (solid C), and only the favouring of that solid keeps this from counting. How much of it would form wasn't calculated. At 400 °C rev-vdW-DF2 favours solid C after Ru(C2H5)Cp(CO)2, by 0.84 eV an atom. The model keeps such atoms on top, for another dose to remove, so a real film may be less pure, or that solid. The precursor's carbon has no sink in the model's main runs, so any that stays shuts the face, and limits the growth by assumption. A lack of deposition by the precursor alone, or a window's upper end, is therefore no sign that it's stable. In the other limit, if its carbon can also become graphite with no barrier, which may be too easy, the precursor alone first goes on depositing at 325 °C in rev-vdW-DF2.", "rev-vdW-DF2": 648.0, "optB88-vdW": 648.0, "RPBE": 648.0}, {"member": "Ru(C6H6)(chd)", "note": "None up to 923 K in RPBE. With shared crowding, 723 K. How much of it would form wasn't calculated. At 375 °C rev-vdW-DF2 favours solid C after Ru(C6H6)(chd), by 0.54 eV an atom. The model keeps such atoms on top, for another dose to remove, so a real film may be less pure, or that solid. At 50 °C in rev-vdW-DF2 the deposit rises in step with the precursor's dose, though the precursor alone deposits almost nothing. That run has only the shared steps, and may crowd the precursor's own O, N or Si differently, so either result may be false. The precursor's carbon has no sink in the model's main runs, so any that stays shuts the face, and limits the growth by assumption. A lack of deposition by the precursor alone, or a window's upper end, is therefore no sign that it's stable. In the other limit, if its carbon can also become graphite with no barrier, which may be too easy, the precursor alone first goes on depositing at 325 °C in rev-vdW-DF2. Growth counts as self-limited at 400 to 650 °C in r²SCAN+rVV10, though it's unlimited at a lower temperature. Only thresholds tell the two apart, so it may still rise in step with the dose. At 375 °C in r²SCAN+rVV10 the cycles don't settle, but swing, and their mean is given. Such swings need the model's uniform layer, and may not be real.", "rev-vdW-DF2": 623.0, "optB88-vdW": 623.0}, {"member": "Ru(CH2CHCHCH2)(PhEt)", "note": "With shared crowding, 798 K. How much of it would form wasn't calculated. At 400 °C rev-vdW-DF2 favours solid C after Ru(CH2CHCHCH2)(PhEt), by 0.92 eV an atom. The model keeps such atoms on top, for another dose to remove, so a real film may be less pure, or that solid. As the precursor lands, a ligand already lets go of much of its hold on the metal, so its binding includes that, and its first barriers aren't those of the whole molecule. Whether a search finds such a form is partly chance, and can make similar precursors' binding differ by over 2 eV. The precursor's carbon has no sink in the model's main runs, so any that stays shuts the face, and limits the growth by assumption. A lack of deposition by the precursor alone, or a window's upper end, is therefore no sign that it's stable. In the other limit, if its carbon can also become graphite with no barrier, which may be too easy, the precursor alone first goes on depositing at 400 °C in rev-vdW-DF2. Such swings need the model's uniform layer, and may not be real.", "rev-vdW-DF2": 648.0}, {"member": "Ru(EtCp)(dmpd)", "note": "None up to 923 K in RPBE. The cycles already deposit from 648 K in r²SCAN+rVV10 (solid C), and only the favouring of that solid keeps this from counting. How much of it would form wasn't calculated. At 375 °C rev-vdW-DF2 favours solid C after Ru(EtCp)(dmpd), by 0.46 eV an atom. The model keeps such atoms on top, for another dose to remove, so a real film may be less pure, or that solid. The precursor's carbon has no sink in the model's main runs, so any that stays shuts the face, and limits the growth by assumption. A lack of deposition by the precursor alone, or a window's upper end, is therefore no sign that it's stable. In the other limit, if its carbon can also become graphite with no barrier, which may be too easy, the precursor alone first goes on depositing at 300 °C in rev-vdW-DF2.", "rev-vdW-DF2": 623.0, "optB88-vdW": 748.0}, {"member": "Ru(EtCp)2", "note": "None up to 923 K in RPBE. The cycles already deposit from 648 K in r²SCAN+rVV10 (solid C), and only the favouring of that solid keeps this from counting. How much of it would form wasn't calculated. At 375 °C rev-vdW-DF2 favours solid C after Ru(EtCp)2, by 0.46 eV an atom. The model keeps such atoms on top, for another dose to remove, so a real film may be less pure, or that solid. The precursor's carbon has no sink in the model's main runs, so any that stays shuts the face, and limits the growth by assumption. A lack of deposition by the precursor alone, or a window's upper end, is therefore no sign that it's stable. In the other limit, if its carbon can also become graphite with no barrier, which may be too easy, the precursor alone first goes on depositing at 325 °C in rev-vdW-DF2.", "rev-vdW-DF2": 623.0}, {"member": "Ru(Me-amd)2(CO)2", "note": "None up to 923 K in RPBE. With shared crowding, 623 K. The cycles already deposit from 548 K in rev-vdW-DF2 (solid C), 548 K in r²SCAN+rVV10 (solid C) and 548 K in optB88-vdW (solid C), and only the favouring of that solid keeps this from counting. How much of it would form wasn't calculated. At 350 °C rev-vdW-DF2 favours solid C after Ru(Me-amd)2(CO)2, by 0.79 eV an atom. The model keeps such atoms on top, for another dose to remove, so a real film may be less pure, or that solid. As the precursor lands, a ligand already lets go of much of its hold on the metal, so its binding includes that, and its first barriers aren't those of the whole molecule. Whether a search finds such a form is partly chance, and can make similar precursors' binding differ by over 2 eV. The precursor's carbon has no sink in the model's main runs, so any that stays shuts the face, and limits the growth by assumption. A lack of deposition by the precursor alone, or a window's upper end, is therefore no sign that it's stable."}, {"member": "Ru(PhEt)(chd)", "note": "None up to 923 K in RPBE. With shared crowding, 748 K. How much of it would form wasn't calculated. At 400 °C rev-vdW-DF2 favours solid C after Ru(PhEt)(chd), by 0.68 eV an atom. The model keeps such atoms on top, for another dose to remove, so a real film may be less pure, or that solid. The precursor's carbon has no sink in the model's main runs, so any that stays shuts the face, and limits the growth by assumption. A lack of deposition by the precursor alone, or a window's upper end, is therefore no sign that it's stable. In the other limit, if its carbon can also become graphite with no barrier, which may be too easy, the precursor alone first goes on depositing at 350 °C in rev-vdW-DF2."}, {"member": "Ru(acac)2(CO)2", "note": "None up to 923 K in RPBE. How much of it would form wasn't calculated. At 375 °C rev-vdW-DF2 favours solid C after Ru(acac)2(CO)2, by 0.71 eV an atom. The model keeps such atoms on top, for another dose to remove, so a real film may be less pure, or that solid. As the precursor lands, a ligand already lets go of much of its hold on the metal, so its binding includes that, and its first barriers aren't those of the whole molecule. Whether a search finds such a form is partly chance, and can make similar precursors' binding differ by over 2 eV. The precursor's carbon has no sink in the model's main runs, so any that stays shuts the face, and limits the growth by assumption. A lack of deposition by the precursor alone, or a window's upper end, is therefore no sign that it's stable. In the other limit, if its carbon can also become graphite with no barrier, which may be too easy, the precursor alone first goes on depositing at 150 °C in rev-vdW-DF2.", "r²SCAN+rVV10": 623.0}, {"member": "Ru(acac)3", "note": "None up to 923 K in RPBE. How much of it would form wasn't calculated. At 375 °C rev-vdW-DF2 favours solid C after Ru(acac)3, by 0.62 eV an atom. The model keeps such atoms on top, for another dose to remove, so a real film may be less pure, or that solid. As the precursor lands, a ligand already lets go of much of its hold on the metal, so its binding includes that, and its first barriers aren't those of the whole molecule. Whether a search finds such a form is partly chance, and can make similar precursors' binding differ by over 2 eV. The precursor's carbon has no sink in the model's main runs, so any that stays shuts the face, and limits the growth by assumption. A lack of deposition by the precursor alone, or a window's upper end, is therefore no sign that it's stable. In the other limit, if its carbon can also become graphite with no barrier, which may be too easy, the precursor alone first goes on depositing at 175 °C in rev-vdW-DF2.", "r²SCAN+rVV10": 623.0}, {"member": "Ru(chd)(CO)3", "note": "None up to 923 K in rev-vdW-DF2, r²SCAN+rVV10 and optB88-vdW. Perhaps lower in RPBE. With shared crowding, 473 K. The cycles already deposit from 348 K in rev-vdW-DF2 (solid C), 373 K in r²SCAN+rVV10 (solid C) and 348 K in optB88-vdW (solid C), and only the favouring of that solid keeps this from counting. How much of it would form wasn't calculated. As the precursor lands, a ligand already lets go of much of its hold on the metal, so its binding includes that, and its first barriers aren't those of the whole molecule. Whether a search finds such a form is partly chance, and can make similar precursors' binding differ by over 2 eV. The precursor's carbon has no sink in the model's main runs, so any that stays shuts the face, and limits the growth by assumption. A lack of deposition by the precursor alone, or a window's upper end, is therefore no sign that it's stable. In the other limit, if its carbon can also become graphite with no barrier, which may be too easy, the precursor alone first goes on depositing at 75 °C in rev-vdW-DF2.", "RPBE": 323.0}, {"member": "Ru(cymene)(chd)", "note": "None up to 923 K in RPBE. How much of it would form wasn't calculated. At 375 °C rev-vdW-DF2 favours solid C after Ru(cymene)(chd), by 0.47 eV an atom. The model keeps such atoms on top, for another dose to remove, so a real film may be less pure, or that solid. The precursor's carbon has no sink in the model's main runs, so any that stays shuts the face, and limits the growth by assumption. A lack of deposition by the precursor alone, or a window's upper end, is therefore no sign that it's stable. In the other limit, if its carbon can also become graphite with no barrier, which may be too easy, the precursor alone first goes on depositing at 300 °C in rev-vdW-DF2.", "rev-vdW-DF2": 623.0}, {"member": "Ru(dmbd)(CO)3", "note": "With shared crowding, 723 K. How much of it would form wasn't calculated. At 375 °C rev-vdW-DF2 favours solid C after Ru(dmbd)(CO)3, by 0.86 eV an atom. The model keeps such atoms on top, for another dose to remove, so a real film may be less pure, or that solid. As the precursor lands, a ligand already lets go of much of its hold on the metal, so its binding includes that, and its first barriers aren't those of the whole molecule. Whether a search finds such a form is partly chance, and can make similar precursors' binding differ by over 2 eV. The precursor's carbon has no sink in the model's main runs, so any that stays shuts the face, and limits the growth by assumption. A lack of deposition by the precursor alone, or a window's upper end, is therefore no sign that it's stable.", "rev-vdW-DF2": 623.0, "r²SCAN+rVV10": 648.0, "optB88-vdW": 623.0}, {"member": "Ru(dmpd)2", "note": "None up to 923 K in RPBE. With shared crowding, 623 K. How much of it would form wasn't calculated. At 350 °C rev-vdW-DF2 favours solid C after Ru(dmpd)2, by 0.69 eV an atom. The model keeps such atoms on top, for another dose to remove, so a real film may be less pure, or that solid. The precursor's carbon has no sink in the model's main runs, so any that stays shuts the face, and limits the growth by assumption. A lack of deposition by the precursor alone, or a window's upper end, is therefore no sign that it's stable.", "rev-vdW-DF2": 548.0}, {"member": "Ru(tmm)(CO)3", "note": "With shared crowding, 723 K. How much of it would form wasn't calculated. At 375 °C rev-vdW-DF2 favours solid C after Ru(tmm)(CO)3, by 0.88 eV an atom. The model keeps such atoms on top, for another dose to remove, so a real film may be less pure, or that solid. The precursor's carbon has no sink in the model's main runs, so any that stays shuts the face, and limits the growth by assumption. A lack of deposition by the precursor alone, or a window's upper end, is therefore no sign that it's stable.", "rev-vdW-DF2": 623.0, "r²SCAN+rVV10": 648.0, "optB88-vdW": 623.0}, {"member": "RuCp2", "note": "None up to 923 K in RPBE. With shared crowding, 748 K. The cycles already deposit from 648 K in optB88-vdW (solid C), and only the favouring of that solid keeps this from counting. How much of it would form wasn't calculated. At 400 °C rev-vdW-DF2 favours solid C after RuCp2, by 0.86 eV an atom. The model keeps such atoms on top, for another dose to remove, so a real film may be less pure, or that solid. The precursor's carbon has no sink in the model's main runs, so any that stays shuts the face, and limits the growth by assumption. A lack of deposition by the precursor alone, or a window's upper end, is therefore no sign that it's stable. In the other limit, if its carbon can also become graphite with no barrier, which may be too easy, the precursor alone first goes on depositing at 325 °C in rev-vdW-DF2.", "rev-vdW-DF2": 648.0}, {"member": "RuO4", "note": "The model keeps such atoms on top, for another dose to remove, so a real film may be less pure, or that solid. In r²SCAN+rVV10 the equations couldn't be integrated at some temperatures up to 400 °C, which count as giving no growth. RuO3 leaves as fast as its vapour pressure in the model allows at 425 to 650 °C in rev-vdW-DF2; 625 to 650 °C in r²SCAN+rVV10; 450 to 650 °C in optB88-vdW. That rate is an upper bound, and the pressure can be several powers of ten off, so any etching, onset or end of growth there is unsure. Up to 400 °C the film is etched as RuO3 in only some functionals (325 to 400 °C in RPBE), so that may be their error. At 325 °C that gas's vapour pressure is about 1e-8 Pa in rev-vdW-DF2, 1e-14 Pa in r²SCAN+rVV10, 1e-9 Pa in optB88-vdW and 1e3 Pa in RPBE. In rev-vdW-DF2 at 50 to 150 °C the cycles leave over 1.5 units of adsorbed oxide on each nm². It's crowded by its footprint, a rough rule on which the growth can depend strongly.", "rev-vdW-DF2": 448.0, "r²SCAN+rVV10": 648.0, "optB88-vdW": 423.0, "RPBE": 423.0}]}, {"quantity": "the lowest temperature at which the precursor by itself goes on depositing its metal, or a carbide, nitride, oxide or phosphide of it, in K", "methods_and_checks": ["Our own mean-field simulations of thermal ALD on one face of the film, every 25 °C from 50 to 650 °C, with rate constants from plane-wave DFT: rev-vdW-DF2's structures and vibrations, and each functional's single points. The model has only the film's own surface and buries free carbon only where a quantity says so, so it can miss the decomposition that ends a real window. It assumes that by-products never return, so that an uphill cycle can run, that a dose of Si or B limits itself, and that just one layer of a compound film can react in a cycle, and mixes freely. It also assumes that H and a co-reactant's own species don't crowd the precursor's, though in DFT's layers they do. Many windows rest on that, so a note gives rev-vdW-DF2's value with shared crowding where it differs. Each cycle has its own list of steps, whose choice can change a carbon-bearing precursor's growth hundreds of times, and decide whether there is any. A full layer can jam, since a step's products need their whole size in it, which can give a false lack of growth. Growth can be very sensitive to those sizes: making one residue 7% smaller cut one cycle's a hundredfold, and giving fragments that differ only in H their own sizes, in place of one, moved some onsets by over 200 K, in several functionals alike. Growth counts as the film's where it's near its composition, the precursor doesn't go on depositing with its residues, and no one foreign solid stays favoured, with over one atom a nm² of its foreign elements on the face, through all the doses (in unlimited growth, the precursor's) of the last cycle, or of most of the last ones where they swing. One usually is after some dose, so a real film may be impure. Growth doesn't count as self-limited where a longer dose of the precursor, or of a co-reactant with Al or Zn, was found to raise the deposit steeply, to several layers. All four functionals put every checked deposition from a halide, a carbonyl or RuO4 too far uphill, by about half of its enthalpy's mean size, so a lack of growth, or etching, may be false even where they agree. This model missed our pass mark against published processes (70% of each outcome right, and temperatures within 50 K, better than guessing their median and 75% in order). So did an earlier version, whose cases guided its changes. It ran at its own doses, on flat faces, and is fitted to no case, but wasn't built blind to any. Growth counted, self-limited or not, at any temperature that the paper tried, unless one foreign solid stayed favoured. The figures are rev-vdW-DF2's. Its new cases are too few for a pass. Of 6 processes that grew the metal, it grew it in 3, but all of those are just old cases with one more dose. In 6 that grew an oxide or a nitride, it grew no metal, but nothing else either. For 7 precursors, its temperatures of decomposition were a mean 219 K from the published ones (42% of the absolute temperature; +162 K with its sign), or 120 K (23%; +40 K) if their carbon can become graphite, against 85 K for guessing their median. Many of the published ones are only upper bounds, and one is disputed. On the old cases, which are no test of the changes, it grew the metal in 19 of the 24 that did (RPBE in 4, and rev-vdW-DF2 in 2 if every adsorbate crowds every other), and wrongly in 3 of the 11 that didn't. It was off by 78 K (16%; +58 K) in 18 lowest reported temperatures of growth, against 47 K for guessing, and by 267 K (50%; +255 K) in 8 of decomposition, or 126 K (24%; +37 K) with graphite, against 86 K. Temperatures outside 50 to 650 °C count as those ends, and without graphite 9 of the 15 precursors didn't decompose below 650 °C. Most of the processes that grew the metal burn the ligands of Ru, Rh or Ir, and none confirms the model's growth from a chloride, or of a silicide or an aluminide. The model also missed our pass mark on published processes for Co, Cu, Ni, Pt, W and four nitrides, with no silicide or aluminide among them. They were listed beforehand, but the model was then changed after runs on closely related cycles, and a few weren't calculated. In rev-vdW-DF2 it grew the metal in 13 of 15 that did (7 if every adsorbate crowds every other, and 4 in RPBE), though two of those were only a Cu precursor's own decomposition. The count stayed at 13 until more of nitrogen's steps were added, which made it 14, but that came after these results had been seen, so the gain is no test. It grew the metal in just 2 of 12 more that had been set aside as poorer tests. It grew a conducting nitride in 2 of 10 that did, and only from 450 °C. Of 28 that gave an oxide, another nitride or nothing, it wrongly grew the conductor in 11 (4 with that crowding), and nothing in 14. With O₂ or O₃ as the only co-reactant, all 12 processes of Co, Cu, Ni and W really gave oxides, but it gave the metal in 7. It was off by a mean 122 K (23% of the absolute temperature; +89 K with its sign) in 11 lowest reported temperatures of growth, most of all on the nitrides, against 79 K for guessing their median. In 11 temperatures of decomposition, many only bounds and none on Cu or Ni, it was off by 264 K (51%; +264 K), or 135 K (26%; +84 K) with graphite, against 66 K. Those figures count as 650 °C the 2 that didn't grow below that, and the 7 that didn't decompose (1 with graphite)."], "members": [{"member": "Ru(C2H5)Cp(CO)2", "note": "No temperature can be given in rev-vdW-DF2, r²SCAN+rVV10, optB88-vdW and RPBE. The precursor's carbon has no sink in the model's main runs, so any that stays shuts the face, and limits the growth by assumption. A lack of deposition by the precursor alone, or a window's upper end, is therefore no sign that it's stable. In the other limit, if its carbon can also become graphite with no barrier, which may be too easy, the precursor alone first goes on depositing at 325 °C in rev-vdW-DF2."}, {"member": "Ru(C6H6)(chd)", "note": "No temperature can be given in rev-vdW-DF2, optB88-vdW and RPBE. At 50 °C in rev-vdW-DF2 the deposit rises in step with the precursor's dose, though the precursor alone deposits almost nothing. That run has only the shared steps, and may crowd the precursor's own O, N or Si differently, so either result may be false. The precursor's carbon has no sink in the model's main runs, so any that stays shuts the face, and limits the growth by assumption. A lack of deposition by the precursor alone, or a window's upper end, is therefore no sign that it's stable. In the other limit, if its carbon can also become graphite with no barrier, which may be too easy, the precursor alone first goes on depositing at 325 °C in rev-vdW-DF2.", "r²SCAN+rVV10": 348.0}, {"member": "Ru(CH2CHCHCH2)(PhEt)", "note": "No temperature can be given in rev-vdW-DF2, r²SCAN+rVV10, optB88-vdW and RPBE. As the precursor lands, a ligand already lets go of much of its hold on the metal, so its binding includes that, and its first barriers aren't those of the whole molecule. Whether a search finds such a form is partly chance, and can make similar precursors' binding differ by over 2 eV. The precursor's carbon has no sink in the model's main runs, so any that stays shuts the face, and limits the growth by assumption. A lack of deposition by the precursor alone, or a window's upper end, is therefore no sign that it's stable. In the other limit, if its carbon can also become graphite with no barrier, which may be too easy, the precursor alone first goes on depositing at 400 °C in rev-vdW-DF2."}, {"member": "Ru(EtCp)(dmpd)", "note": "No temperature can be given in rev-vdW-DF2, r²SCAN+rVV10, optB88-vdW and RPBE. The precursor's carbon has no sink in the model's main runs, so any that stays shuts the face, and limits the growth by assumption. A lack of deposition by the precursor alone, or a window's upper end, is therefore no sign that it's stable. In the other limit, if its carbon can also become graphite with no barrier, which may be too easy, the precursor alone first goes on depositing at 300 °C in rev-vdW-DF2."}, {"member": "Ru(EtCp)2", "note": "No temperature can be given in rev-vdW-DF2, r²SCAN+rVV10, optB88-vdW and RPBE. The precursor's carbon has no sink in the model's main runs, so any that stays shuts the face, and limits the growth by assumption. A lack of deposition by the precursor alone, or a window's upper end, is therefore no sign that it's stable. In the other limit, if its carbon can also become graphite with no barrier, which may be too easy, the precursor alone first goes on depositing at 325 °C in rev-vdW-DF2."}, {"member": "Ru(Me-amd)2(CO)2", "note": "No temperature can be given in rev-vdW-DF2, r²SCAN+rVV10, optB88-vdW and RPBE. As the precursor lands, a ligand already lets go of much of its hold on the metal, so its binding includes that, and its first barriers aren't those of the whole molecule. Whether a search finds such a form is partly chance, and can make similar precursors' binding differ by over 2 eV. The precursor's carbon has no sink in the model's main runs, so any that stays shuts the face, and limits the growth by assumption. A lack of deposition by the precursor alone, or a window's upper end, is therefore no sign that it's stable."}, {"member": "Ru(PhEt)(chd)", "note": "No temperature can be given in rev-vdW-DF2, r²SCAN+rVV10, optB88-vdW and RPBE. The precursor's carbon has no sink in the model's main runs, so any that stays shuts the face, and limits the growth by assumption. A lack of deposition by the precursor alone, or a window's upper end, is therefore no sign that it's stable. In the other limit, if its carbon can also become graphite with no barrier, which may be too easy, the precursor alone first goes on depositing at 350 °C in rev-vdW-DF2."}, {"member": "Ru(acac)2(CO)2", "note": "No temperature can be given in rev-vdW-DF2, r²SCAN+rVV10, optB88-vdW and RPBE. As the precursor lands, a ligand already lets go of much of its hold on the metal, so its binding includes that, and its first barriers aren't those of the whole molecule. Whether a search finds such a form is partly chance, and can make similar precursors' binding differ by over 2 eV. The precursor's carbon has no sink in the model's main runs, so any that stays shuts the face, and limits the growth by assumption. A lack of deposition by the precursor alone, or a window's upper end, is therefore no sign that it's stable. In the other limit, if its carbon can also become graphite with no barrier, which may be too easy, the precursor alone first goes on depositing at 150 °C in rev-vdW-DF2."}, {"member": "Ru(acac)3", "note": "No temperature can be given in rev-vdW-DF2, r²SCAN+rVV10, optB88-vdW and RPBE. As the precursor lands, a ligand already lets go of much of its hold on the metal, so its binding includes that, and its first barriers aren't those of the whole molecule. Whether a search finds such a form is partly chance, and can make similar precursors' binding differ by over 2 eV. The precursor's carbon has no sink in the model's main runs, so any that stays shuts the face, and limits the growth by assumption. A lack of deposition by the precursor alone, or a window's upper end, is therefore no sign that it's stable. In the other limit, if its carbon can also become graphite with no barrier, which may be too easy, the precursor alone first goes on depositing at 175 °C in rev-vdW-DF2."}, {"member": "Ru(chd)(CO)3", "note": "Perhaps lower in RPBE. As the precursor lands, a ligand already lets go of much of its hold on the metal, so its binding includes that, and its first barriers aren't those of the whole molecule. Whether a search finds such a form is partly chance, and can make similar precursors' binding differ by over 2 eV. The precursor's carbon has no sink in the model's main runs, so any that stays shuts the face, and limits the growth by assumption. A lack of deposition by the precursor alone, or a window's upper end, is therefore no sign that it's stable. In the other limit, if its carbon can also become graphite with no barrier, which may be too easy, the precursor alone first goes on depositing at 75 °C in rev-vdW-DF2.", "rev-vdW-DF2": 348.0, "r²SCAN+rVV10": 373.0, "optB88-vdW": 348.0, "RPBE": 323.0}, {"member": "Ru(cymene)(chd)", "note": "No temperature can be given in rev-vdW-DF2, r²SCAN+rVV10, optB88-vdW and RPBE. The precursor's carbon has no sink in the model's main runs, so any that stays shuts the face, and limits the growth by assumption. A lack of deposition by the precursor alone, or a window's upper end, is therefore no sign that it's stable. In the other limit, if its carbon can also become graphite with no barrier, which may be too easy, the precursor alone first goes on depositing at 300 °C in rev-vdW-DF2."}, {"member": "Ru(dmbd)(CO)3", "note": "No temperature can be given in rev-vdW-DF2, r²SCAN+rVV10, optB88-vdW and RPBE. As the precursor lands, a ligand already lets go of much of its hold on the metal, so its binding includes that, and its first barriers aren't those of the whole molecule. Whether a search finds such a form is partly chance, and can make similar precursors' binding differ by over 2 eV. The precursor's carbon has no sink in the model's main runs, so any that stays shuts the face, and limits the growth by assumption. A lack of deposition by the precursor alone, or a window's upper end, is therefore no sign that it's stable."}, {"member": "Ru(dmpd)2", "note": "No temperature can be given in rev-vdW-DF2, r²SCAN+rVV10, optB88-vdW and RPBE. The precursor's carbon has no sink in the model's main runs, so any that stays shuts the face, and limits the growth by assumption. A lack of deposition by the precursor alone, or a window's upper end, is therefore no sign that it's stable."}, {"member": "Ru(tmm)(CO)3", "note": "No temperature can be given in rev-vdW-DF2, r²SCAN+rVV10, optB88-vdW and RPBE. The precursor's carbon has no sink in the model's main runs, so any that stays shuts the face, and limits the growth by assumption. A lack of deposition by the precursor alone, or a window's upper end, is therefore no sign that it's stable."}, {"member": "RuCp2", "note": "No temperature can be given in rev-vdW-DF2, r²SCAN+rVV10, optB88-vdW and RPBE. The precursor's carbon has no sink in the model's main runs, so any that stays shuts the face, and limits the growth by assumption. A lack of deposition by the precursor alone, or a window's upper end, is therefore no sign that it's stable. In the other limit, if its carbon can also become graphite with no barrier, which may be too easy, the precursor alone first goes on depositing at 325 °C in rev-vdW-DF2."}, {"member": "RuO4", "note": "None up to 923 K in RPBE. In r²SCAN+rVV10 the equations couldn't be integrated at some temperatures up to 400 °C, which count as giving no growth. RuO3 leaves as fast as its vapour pressure in the model allows at 425 to 650 °C in rev-vdW-DF2; 625 to 650 °C in r²SCAN+rVV10; 450 to 650 °C in optB88-vdW. That rate is an upper bound, and the pressure can be several powers of ten off, so any etching, onset or end of growth there is unsure. In rev-vdW-DF2 at 50 to 150 °C the cycles leave over 1.5 units of adsorbed oxide on each nm². It's crowded by its footprint, a rough rule on which the growth can depend strongly."}]}, {"quantity": "the lowest temperature at which one dose of the precursor by itself leaves a C atom a nm² in broken ligands, in K", "methods_and_checks": ["Our own mean-field simulations of thermal ALD on one face of the film, every 25 °C from 50 to 650 °C, with rate constants from plane-wave DFT: rev-vdW-DF2's structures and vibrations, and each functional's single points. The model has only the film's own surface and buries free carbon only where a quantity says so, so it can miss the decomposition that ends a real window. It assumes that by-products never return, so that an uphill cycle can run, that a dose of Si or B limits itself, and that just one layer of a compound film can react in a cycle, and mixes freely. It also assumes that H and a co-reactant's own species don't crowd the precursor's, though in DFT's layers they do. Many windows rest on that, so a note gives rev-vdW-DF2's value with shared crowding where it differs. Each cycle has its own list of steps, whose choice can change a carbon-bearing precursor's growth hundreds of times, and decide whether there is any. A full layer can jam, since a step's products need their whole size in it, which can give a false lack of growth. Growth can be very sensitive to those sizes: making one residue 7% smaller cut one cycle's a hundredfold, and giving fragments that differ only in H their own sizes, in place of one, moved some onsets by over 200 K, in several functionals alike. Growth counts as the film's where it's near its composition, the precursor doesn't go on depositing with its residues, and no one foreign solid stays favoured, with over one atom a nm² of its foreign elements on the face, through all the doses (in unlimited growth, the precursor's) of the last cycle, or of most of the last ones where they swing. One usually is after some dose, so a real film may be impure. Growth doesn't count as self-limited where a longer dose of the precursor, or of a co-reactant with Al or Zn, was found to raise the deposit steeply, to several layers. All four functionals put every checked deposition from a halide, a carbonyl or RuO4 too far uphill, by about half of its enthalpy's mean size, so a lack of growth, or etching, may be false even where they agree. This model missed our pass mark against published processes (70% of each outcome right, and temperatures within 50 K, better than guessing their median and 75% in order). So did an earlier version, whose cases guided its changes. It ran at its own doses, on flat faces, and is fitted to no case, but wasn't built blind to any. Growth counted, self-limited or not, at any temperature that the paper tried, unless one foreign solid stayed favoured. The figures are rev-vdW-DF2's. Its new cases are too few for a pass. Of 6 processes that grew the metal, it grew it in 3, but all of those are just old cases with one more dose. In 6 that grew an oxide or a nitride, it grew no metal, but nothing else either. For 7 precursors, its temperatures of decomposition were a mean 219 K from the published ones (42% of the absolute temperature; +162 K with its sign), or 120 K (23%; +40 K) if their carbon can become graphite, against 85 K for guessing their median. Many of the published ones are only upper bounds, and one is disputed. On the old cases, which are no test of the changes, it grew the metal in 19 of the 24 that did (RPBE in 4, and rev-vdW-DF2 in 2 if every adsorbate crowds every other), and wrongly in 3 of the 11 that didn't. It was off by 78 K (16%; +58 K) in 18 lowest reported temperatures of growth, against 47 K for guessing, and by 267 K (50%; +255 K) in 8 of decomposition, or 126 K (24%; +37 K) with graphite, against 86 K. Temperatures outside 50 to 650 °C count as those ends, and without graphite 9 of the 15 precursors didn't decompose below 650 °C. Most of the processes that grew the metal burn the ligands of Ru, Rh or Ir, and none confirms the model's growth from a chloride, or of a silicide or an aluminide. The model also missed our pass mark on published processes for Co, Cu, Ni, Pt, W and four nitrides, with no silicide or aluminide among them. They were listed beforehand, but the model was then changed after runs on closely related cycles, and a few weren't calculated. In rev-vdW-DF2 it grew the metal in 13 of 15 that did (7 if every adsorbate crowds every other, and 4 in RPBE), though two of those were only a Cu precursor's own decomposition. The count stayed at 13 until more of nitrogen's steps were added, which made it 14, but that came after these results had been seen, so the gain is no test. It grew the metal in just 2 of 12 more that had been set aside as poorer tests. It grew a conducting nitride in 2 of 10 that did, and only from 450 °C. Of 28 that gave an oxide, another nitride or nothing, it wrongly grew the conductor in 11 (4 with that crowding), and nothing in 14. With O₂ or O₃ as the only co-reactant, all 12 processes of Co, Cu, Ni and W really gave oxides, but it gave the metal in 7. It was off by a mean 122 K (23% of the absolute temperature; +89 K with its sign) in 11 lowest reported temperatures of growth, most of all on the nitrides, against 79 K for guessing their median. In 11 temperatures of decomposition, many only bounds and none on Cu or Ni, it was off by 264 K (51%; +264 K), or 135 K (26%; +84 K) with graphite, against 66 K. Those figures count as 650 °C the 2 that didn't grow below that, and the 7 that didn't decompose (1 with graphite)."], "members": [{"member": "Ru(C2H5)Cp(CO)2", "note": "Perhaps lower in rev-vdW-DF2, r²SCAN+rVV10, optB88-vdW and RPBE. The precursor's carbon has no sink in the model's main runs, so any that stays shuts the face, and limits the growth by assumption. A lack of deposition by the precursor alone, or a window's upper end, is therefore no sign that it's stable. In the other limit, if its carbon can also become graphite with no barrier, which may be too easy, the precursor alone first goes on depositing at 325 °C in rev-vdW-DF2.", "rev-vdW-DF2": 323.0, "r²SCAN+rVV10": 323.0, "optB88-vdW": 323.0, "RPBE": 323.0}, {"member": "Ru(C6H6)(chd)", "note": "None up to 923 K in RPBE. Perhaps lower in rev-vdW-DF2, r²SCAN+rVV10 and optB88-vdW. At 50 °C in rev-vdW-DF2 the deposit rises in step with the precursor's dose, though the precursor alone deposits almost nothing. That run has only the shared steps, and may crowd the precursor's own O, N or Si differently, so either result may be false. The precursor's carbon has no sink in the model's main runs, so any that stays shuts the face, and limits the growth by assumption. A lack of deposition by the precursor alone, or a window's upper end, is therefore no sign that it's stable. In the other limit, if its carbon can also become graphite with no barrier, which may be too easy, the precursor alone first goes on depositing at 325 °C in rev-vdW-DF2.", "rev-vdW-DF2": 323.0, "r²SCAN+rVV10": 323.0, "optB88-vdW": 323.0}, {"member": "Ru(CH2CHCHCH2)(PhEt)", "note": "Perhaps lower in rev-vdW-DF2, r²SCAN+rVV10, optB88-vdW and RPBE. As the precursor lands, a ligand already lets go of much of its hold on the metal, so its binding includes that, and its first barriers aren't those of the whole molecule. Whether a search finds such a form is partly chance, and can make similar precursors' binding differ by over 2 eV. The precursor's carbon has no sink in the model's main runs, so any that stays shuts the face, and limits the growth by assumption. A lack of deposition by the precursor alone, or a window's upper end, is therefore no sign that it's stable. In the other limit, if its carbon can also become graphite with no barrier, which may be too easy, the precursor alone first goes on depositing at 400 °C in rev-vdW-DF2.", "rev-vdW-DF2": 323.0, "r²SCAN+rVV10": 323.0, "optB88-vdW": 323.0, "RPBE": 323.0}, {"member": "Ru(EtCp)(dmpd)", "note": "None up to 923 K in RPBE. Perhaps lower in rev-vdW-DF2, r²SCAN+rVV10 and optB88-vdW. The precursor's carbon has no sink in the model's main runs, so any that stays shuts the face, and limits the growth by assumption. A lack of deposition by the precursor alone, or a window's upper end, is therefore no sign that it's stable. In the other limit, if its carbon can also become graphite with no barrier, which may be too easy, the precursor alone first goes on depositing at 300 °C in rev-vdW-DF2.", "rev-vdW-DF2": 323.0, "r²SCAN+rVV10": 323.0, "optB88-vdW": 323.0}, {"member": "Ru(EtCp)2", "note": "None up to 923 K in RPBE. Perhaps lower in rev-vdW-DF2, r²SCAN+rVV10 and optB88-vdW. The precursor's carbon has no sink in the model's main runs, so any that stays shuts the face, and limits the growth by assumption. A lack of deposition by the precursor alone, or a window's upper end, is therefore no sign that it's stable. In the other limit, if its carbon can also become graphite with no barrier, which may be too easy, the precursor alone first goes on depositing at 325 °C in rev-vdW-DF2.", "rev-vdW-DF2": 323.0, "r²SCAN+rVV10": 323.0, "optB88-vdW": 323.0}, {"member": "Ru(Me-amd)2(CO)2", "note": "Perhaps lower in rev-vdW-DF2, r²SCAN+rVV10, optB88-vdW and RPBE. As the precursor lands, a ligand already lets go of much of its hold on the metal, so its binding includes that, and its first barriers aren't those of the whole molecule. Whether a search finds such a form is partly chance, and can make similar precursors' binding differ by over 2 eV. The precursor's carbon has no sink in the model's main runs, so any that stays shuts the face, and limits the growth by assumption. A lack of deposition by the precursor alone, or a window's upper end, is therefore no sign that it's stable.", "rev-vdW-DF2": 323.0, "r²SCAN+rVV10": 323.0, "optB88-vdW": 323.0, "RPBE": 323.0}, {"member": "Ru(PhEt)(chd)", "note": "None up to 923 K in RPBE. Perhaps lower in rev-vdW-DF2, r²SCAN+rVV10 and optB88-vdW. The precursor's carbon has no sink in the model's main runs, so any that stays shuts the face, and limits the growth by assumption. A lack of deposition by the precursor alone, or a window's upper end, is therefore no sign that it's stable. In the other limit, if its carbon can also become graphite with no barrier, which may be too easy, the precursor alone first goes on depositing at 350 °C in rev-vdW-DF2.", "rev-vdW-DF2": 323.0, "r²SCAN+rVV10": 323.0, "optB88-vdW": 323.0}, {"member": "Ru(acac)2(CO)2", "note": "Perhaps lower in rev-vdW-DF2, r²SCAN+rVV10, optB88-vdW and RPBE. As the precursor lands, a ligand already lets go of much of its hold on the metal, so its binding includes that, and its first barriers aren't those of the whole molecule. Whether a search finds such a form is partly chance, and can make similar precursors' binding differ by over 2 eV. The precursor's carbon has no sink in the model's main runs, so any that stays shuts the face, and limits the growth by assumption. A lack of deposition by the precursor alone, or a window's upper end, is therefore no sign that it's stable. In the other limit, if its carbon can also become graphite with no barrier, which may be too easy, the precursor alone first goes on depositing at 150 °C in rev-vdW-DF2.", "rev-vdW-DF2": 323.0, "r²SCAN+rVV10": 323.0, "optB88-vdW": 323.0, "RPBE": 323.0}, {"member": "Ru(acac)3", "note": "Perhaps lower in rev-vdW-DF2, r²SCAN+rVV10, optB88-vdW and RPBE. As the precursor lands, a ligand already lets go of much of its hold on the metal, so its binding includes that, and its first barriers aren't those of the whole molecule. Whether a search finds such a form is partly chance, and can make similar precursors' binding differ by over 2 eV. The precursor's carbon has no sink in the model's main runs, so any that stays shuts the face, and limits the growth by assumption. A lack of deposition by the precursor alone, or a window's upper end, is therefore no sign that it's stable. In the other limit, if its carbon can also become graphite with no barrier, which may be too easy, the precursor alone first goes on depositing at 175 °C in rev-vdW-DF2.", "rev-vdW-DF2": 323.0, "r²SCAN+rVV10": 323.0, "optB88-vdW": 323.0, "RPBE": 323.0}, {"member": "Ru(chd)(CO)3", "note": "As the precursor lands, a ligand already lets go of much of its hold on the metal, so its binding includes that, and its first barriers aren't those of the whole molecule. Whether a search finds such a form is partly chance, and can make similar precursors' binding differ by over 2 eV. The precursor's carbon has no sink in the model's main runs, so any that stays shuts the face, and limits the growth by assumption. A lack of deposition by the precursor alone, or a window's upper end, is therefore no sign that it's stable. In the other limit, if its carbon can also become graphite with no barrier, which may be too easy, the precursor alone first goes on depositing at 75 °C in rev-vdW-DF2.", "r²SCAN+rVV10": 623.0, "optB88-vdW": 623.0, "RPBE": 548.0}, {"member": "Ru(cymene)(chd)", "note": "None up to 923 K in RPBE. Perhaps lower in rev-vdW-DF2, r²SCAN+rVV10 and optB88-vdW. The precursor's carbon has no sink in the model's main runs, so any that stays shuts the face, and limits the growth by assumption. A lack of deposition by the precursor alone, or a window's upper end, is therefore no sign that it's stable. In the other limit, if its carbon can also become graphite with no barrier, which may be too easy, the precursor alone first goes on depositing at 300 °C in rev-vdW-DF2.", "rev-vdW-DF2": 323.0, "r²SCAN+rVV10": 323.0, "optB88-vdW": 323.0}, {"member": "Ru(dmbd)(CO)3", "note": "Perhaps lower in rev-vdW-DF2, r²SCAN+rVV10, optB88-vdW and RPBE. As the precursor lands, a ligand already lets go of much of its hold on the metal, so its binding includes that, and its first barriers aren't those of the whole molecule. Whether a search finds such a form is partly chance, and can make similar precursors' binding differ by over 2 eV. The precursor's carbon has no sink in the model's main runs, so any that stays shuts the face, and limits the growth by assumption. A lack of deposition by the precursor alone, or a window's upper end, is therefore no sign that it's stable.", "rev-vdW-DF2": 323.0, "r²SCAN+rVV10": 323.0, "optB88-vdW": 323.0, "RPBE": 323.0}, {"member": "Ru(dmpd)2", "note": "None up to 923 K in RPBE. Perhaps lower in rev-vdW-DF2, r²SCAN+rVV10 and optB88-vdW. The precursor's carbon has no sink in the model's main runs, so any that stays shuts the face, and limits the growth by assumption. A lack of deposition by the precursor alone, or a window's upper end, is therefore no sign that it's stable.", "rev-vdW-DF2": 323.0, "r²SCAN+rVV10": 323.0, "optB88-vdW": 323.0}, {"member": "Ru(tmm)(CO)3", "note": "Perhaps lower in rev-vdW-DF2, r²SCAN+rVV10, optB88-vdW and RPBE. The precursor's carbon has no sink in the model's main runs, so any that stays shuts the face, and limits the growth by assumption. A lack of deposition by the precursor alone, or a window's upper end, is therefore no sign that it's stable.", "rev-vdW-DF2": 323.0, "r²SCAN+rVV10": 323.0, "optB88-vdW": 323.0, "RPBE": 323.0}, {"member": "RuCp2", "note": "None up to 923 K in RPBE. Perhaps lower in rev-vdW-DF2, r²SCAN+rVV10 and optB88-vdW. The precursor's carbon has no sink in the model's main runs, so any that stays shuts the face, and limits the growth by assumption. A lack of deposition by the precursor alone, or a window's upper end, is therefore no sign that it's stable. In the other limit, if its carbon can also become graphite with no barrier, which may be too easy, the precursor alone first goes on depositing at 325 °C in rev-vdW-DF2.", "rev-vdW-DF2": 323.0, "r²SCAN+rVV10": 323.0, "optB88-vdW": 323.0}]}, {"quantity": "the lowest temperature at which the precursor by itself goes on depositing if its carbon can also become graphite with no barrier, in K", "methods_and_checks": ["Our own mean-field simulations of thermal ALD on one face of the film, every 25 °C from 50 to 650 °C, with rate constants from plane-wave DFT: rev-vdW-DF2's structures and vibrations, and each functional's single points. The model has only the film's own surface and buries free carbon only where a quantity says so, so it can miss the decomposition that ends a real window. It assumes that by-products never return, so that an uphill cycle can run, that a dose of Si or B limits itself, and that just one layer of a compound film can react in a cycle, and mixes freely. It also assumes that H and a co-reactant's own species don't crowd the precursor's, though in DFT's layers they do. Many windows rest on that, so a note gives rev-vdW-DF2's value with shared crowding where it differs. Each cycle has its own list of steps, whose choice can change a carbon-bearing precursor's growth hundreds of times, and decide whether there is any. A full layer can jam, since a step's products need their whole size in it, which can give a false lack of growth. Growth can be very sensitive to those sizes: making one residue 7% smaller cut one cycle's a hundredfold, and giving fragments that differ only in H their own sizes, in place of one, moved some onsets by over 200 K, in several functionals alike. Growth counts as the film's where it's near its composition, the precursor doesn't go on depositing with its residues, and no one foreign solid stays favoured, with over one atom a nm² of its foreign elements on the face, through all the doses (in unlimited growth, the precursor's) of the last cycle, or of most of the last ones where they swing. One usually is after some dose, so a real film may be impure. Growth doesn't count as self-limited where a longer dose of the precursor, or of a co-reactant with Al or Zn, was found to raise the deposit steeply, to several layers. All four functionals put every checked deposition from a halide, a carbonyl or RuO4 too far uphill, by about half of its enthalpy's mean size, so a lack of growth, or etching, may be false even where they agree. This model missed our pass mark against published processes (70% of each outcome right, and temperatures within 50 K, better than guessing their median and 75% in order). So did an earlier version, whose cases guided its changes. It ran at its own doses, on flat faces, and is fitted to no case, but wasn't built blind to any. Growth counted, self-limited or not, at any temperature that the paper tried, unless one foreign solid stayed favoured. The figures are rev-vdW-DF2's. Its new cases are too few for a pass. Of 6 processes that grew the metal, it grew it in 3, but all of those are just old cases with one more dose. In 6 that grew an oxide or a nitride, it grew no metal, but nothing else either. For 7 precursors, its temperatures of decomposition were a mean 219 K from the published ones (42% of the absolute temperature; +162 K with its sign), or 120 K (23%; +40 K) if their carbon can become graphite, against 85 K for guessing their median. Many of the published ones are only upper bounds, and one is disputed. On the old cases, which are no test of the changes, it grew the metal in 19 of the 24 that did (RPBE in 4, and rev-vdW-DF2 in 2 if every adsorbate crowds every other), and wrongly in 3 of the 11 that didn't. It was off by 78 K (16%; +58 K) in 18 lowest reported temperatures of growth, against 47 K for guessing, and by 267 K (50%; +255 K) in 8 of decomposition, or 126 K (24%; +37 K) with graphite, against 86 K. Temperatures outside 50 to 650 °C count as those ends, and without graphite 9 of the 15 precursors didn't decompose below 650 °C. Most of the processes that grew the metal burn the ligands of Ru, Rh or Ir, and none confirms the model's growth from a chloride, or of a silicide or an aluminide. The model also missed our pass mark on published processes for Co, Cu, Ni, Pt, W and four nitrides, with no silicide or aluminide among them. They were listed beforehand, but the model was then changed after runs on closely related cycles, and a few weren't calculated. In rev-vdW-DF2 it grew the metal in 13 of 15 that did (7 if every adsorbate crowds every other, and 4 in RPBE), though two of those were only a Cu precursor's own decomposition. The count stayed at 13 until more of nitrogen's steps were added, which made it 14, but that came after these results had been seen, so the gain is no test. It grew the metal in just 2 of 12 more that had been set aside as poorer tests. It grew a conducting nitride in 2 of 10 that did, and only from 450 °C. Of 28 that gave an oxide, another nitride or nothing, it wrongly grew the conductor in 11 (4 with that crowding), and nothing in 14. With O₂ or O₃ as the only co-reactant, all 12 processes of Co, Cu, Ni and W really gave oxides, but it gave the metal in 7. It was off by a mean 122 K (23% of the absolute temperature; +89 K with its sign) in 11 lowest reported temperatures of growth, most of all on the nitrides, against 79 K for guessing their median. In 11 temperatures of decomposition, many only bounds and none on Cu or Ni, it was off by 264 K (51%; +264 K), or 135 K (26%; +84 K) with graphite, against 66 K. Those figures count as 650 °C the 2 that didn't grow below that, and the 7 that didn't decompose (1 with graphite)."], "members": [{"member": "Ru(C2H5)Cp(CO)2", "note": "No temperature can be given in RPBE. The precursor's carbon has no sink in the model's main runs, so any that stays shuts the face, and limits the growth by assumption. A lack of deposition by the precursor alone, or a window's upper end, is therefore no sign that it's stable. In the other limit, if its carbon can also become graphite with no barrier, which may be too easy, the precursor alone first goes on depositing at 325 °C in rev-vdW-DF2.", "r²SCAN+rVV10": 623.0}, {"member": "Ru(C6H6)(chd)", "note": "No temperature can be given in RPBE. At 50 °C in rev-vdW-DF2 the deposit rises in step with the precursor's dose, though the precursor alone deposits almost nothing. That run has only the shared steps, and may crowd the precursor's own O, N or Si differently, so either result may be false. The precursor's carbon has no sink in the model's main runs, so any that stays shuts the face, and limits the growth by assumption. A lack of deposition by the precursor alone, or a window's upper end, is therefore no sign that it's stable. In the other limit, if its carbon can also become graphite with no barrier, which may be too easy, the precursor alone first goes on depositing at 325 °C in rev-vdW-DF2.", "r²SCAN+rVV10": 348.0}, {"member": "Ru(CH2CHCHCH2)(PhEt)", "note": "With shared crowding, 623 K. As the precursor lands, a ligand already lets go of much of its hold on the metal, so its binding includes that, and its first barriers aren't those of the whole molecule. Whether a search finds such a form is partly chance, and can make similar precursors' binding differ by over 2 eV. The precursor's carbon has no sink in the model's main runs, so any that stays shuts the face, and limits the growth by assumption. A lack of deposition by the precursor alone, or a window's upper end, is therefore no sign that it's stable. In the other limit, if its carbon can also become graphite with no barrier, which may be too easy, the precursor alone first goes on depositing at 400 °C in rev-vdW-DF2.", "r²SCAN+rVV10": 723.0, "RPBE": 498.0}, {"member": "Ru(EtCp)(dmpd)", "note": "No temperature can be given in RPBE. The precursor's carbon has no sink in the model's main runs, so any that stays shuts the face, and limits the growth by assumption. A lack of deposition by the precursor alone, or a window's upper end, is therefore no sign that it's stable. In the other limit, if its carbon can also become graphite with no barrier, which may be too easy, the precursor alone first goes on depositing at 300 °C in rev-vdW-DF2.", "r²SCAN+rVV10": 623.0}, {"member": "Ru(EtCp)2", "note": "No temperature can be given in RPBE. The precursor's carbon has no sink in the model's main runs, so any that stays shuts the face, and limits the growth by assumption. A lack of deposition by the precursor alone, or a window's upper end, is therefore no sign that it's stable. In the other limit, if its carbon can also become graphite with no barrier, which may be too easy, the precursor alone first goes on depositing at 325 °C in rev-vdW-DF2.", "r²SCAN+rVV10": 623.0}, {"member": "Ru(Me-amd)2(CO)2", "note": "No temperature can be given in RPBE. With shared crowding, 423 K. As the precursor lands, a ligand already lets go of much of its hold on the metal, so its binding includes that, and its first barriers aren't those of the whole molecule. Whether a search finds such a form is partly chance, and can make similar precursors' binding differ by over 2 eV. The precursor's carbon has no sink in the model's main runs, so any that stays shuts the face, and limits the growth by assumption. A lack of deposition by the precursor alone, or a window's upper end, is therefore no sign that it's stable.", "rev-vdW-DF2": 398.0, "r²SCAN+rVV10": 448.0, "optB88-vdW": 398.0}, {"member": "Ru(PhEt)(chd)", "note": "No temperature can be given in RPBE. The precursor's carbon has no sink in the model's main runs, so any that stays shuts the face, and limits the growth by assumption. A lack of deposition by the precursor alone, or a window's upper end, is therefore no sign that it's stable. In the other limit, if its carbon can also become graphite with no barrier, which may be too easy, the precursor alone first goes on depositing at 350 °C in rev-vdW-DF2.", "rev-vdW-DF2": 623.0}, {"member": "Ru(acac)2(CO)2", "note": "No temperature can be given in RPBE. With shared crowding, 398 K. As the precursor lands, a ligand already lets go of much of its hold on the metal, so its binding includes that, and its first barriers aren't those of the whole molecule. Whether a search finds such a form is partly chance, and can make similar precursors' binding differ by over 2 eV. The precursor's carbon has no sink in the model's main runs, so any that stays shuts the face, and limits the growth by assumption. A lack of deposition by the precursor alone, or a window's upper end, is therefore no sign that it's stable. In the other limit, if its carbon can also become graphite with no barrier, which may be too easy, the precursor alone first goes on depositing at 150 °C in rev-vdW-DF2.", "rev-vdW-DF2": 423.0, "r²SCAN+rVV10": 448.0, "optB88-vdW": 423.0}, {"member": "Ru(acac)3", "note": "No temperature can be given in RPBE. As the precursor lands, a ligand already lets go of much of its hold on the metal, so its binding includes that, and its first barriers aren't those of the whole molecule. Whether a search finds such a form is partly chance, and can make similar precursors' binding differ by over 2 eV. The precursor's carbon has no sink in the model's main runs, so any that stays shuts the face, and limits the growth by assumption. A lack of deposition by the precursor alone, or a window's upper end, is therefore no sign that it's stable. In the other limit, if its carbon can also become graphite with no barrier, which may be too easy, the precursor alone first goes on depositing at 175 °C in rev-vdW-DF2.", "rev-vdW-DF2": 448.0, "r²SCAN+rVV10": 473.0, "optB88-vdW": 448.0}, {"member": "Ru(chd)(CO)3", "note": "Perhaps lower in RPBE. As the precursor lands, a ligand already lets go of much of its hold on the metal, so its binding includes that, and its first barriers aren't those of the whole molecule. Whether a search finds such a form is partly chance, and can make similar precursors' binding differ by over 2 eV. The precursor's carbon has no sink in the model's main runs, so any that stays shuts the face, and limits the growth by assumption. A lack of deposition by the precursor alone, or a window's upper end, is therefore no sign that it's stable. In the other limit, if its carbon can also become graphite with no barrier, which may be too easy, the precursor alone first goes on depositing at 75 °C in rev-vdW-DF2.", "rev-vdW-DF2": 348.0, "r²SCAN+rVV10": 373.0, "optB88-vdW": 348.0, "RPBE": 323.0}, {"member": "Ru(cymene)(chd)", "note": "No temperature can be given in RPBE. The precursor's carbon has no sink in the model's main runs, so any that stays shuts the face, and limits the growth by assumption. A lack of deposition by the precursor alone, or a window's upper end, is therefore no sign that it's stable. In the other limit, if its carbon can also become graphite with no barrier, which may be too easy, the precursor alone first goes on depositing at 300 °C in rev-vdW-DF2.", "r²SCAN+rVV10": 623.0}, {"member": "Ru(dmbd)(CO)3", "note": "As the precursor lands, a ligand already lets go of much of its hold on the metal, so its binding includes that, and its first barriers aren't those of the whole molecule. Whether a search finds such a form is partly chance, and can make similar precursors' binding differ by over 2 eV. The precursor's carbon has no sink in the model's main runs, so any that stays shuts the face, and limits the growth by assumption. A lack of deposition by the precursor alone, or a window's upper end, is therefore no sign that it's stable.", "rev-vdW-DF2": 548.0, "r²SCAN+rVV10": 548.0, "RPBE": 473.0}, {"member": "Ru(dmpd)2", "note": "No temperature can be given in RPBE. With shared crowding, 448 K. The precursor's carbon has no sink in the model's main runs, so any that stays shuts the face, and limits the growth by assumption. A lack of deposition by the precursor alone, or a window's upper end, is therefore no sign that it's stable.", "rev-vdW-DF2": 398.0, "r²SCAN+rVV10": 423.0, "optB88-vdW": 423.0}, {"member": "Ru(tmm)(CO)3", "note": "With shared crowding, 523 K. The precursor's carbon has no sink in the model's main runs, so any that stays shuts the face, and limits the growth by assumption. A lack of deposition by the precursor alone, or a window's upper end, is therefore no sign that it's stable.", "rev-vdW-DF2": 548.0, "r²SCAN+rVV10": 548.0, "RPBE": 473.0}, {"member": "RuCp2", "note": "No temperature can be given in RPBE. The precursor's carbon has no sink in the model's main runs, so any that stays shuts the face, and limits the growth by assumption. A lack of deposition by the precursor alone, or a window's upper end, is therefore no sign that it's stable. In the other limit, if its carbon can also become graphite with no barrier, which may be too easy, the precursor alone first goes on depositing at 325 °C in rev-vdW-DF2.", "r²SCAN+rVV10": 623.0}]}, {"quantity": "the width of the film's window of self-limited growth up to 400 °C, in K (25 for each temperature in it)", "methods_and_checks": ["Our own mean-field simulations of thermal ALD on one face of the film, every 25 °C from 50 to 650 °C, with rate constants from plane-wave DFT: rev-vdW-DF2's structures and vibrations, and each functional's single points. The model has only the film's own surface and buries free carbon only where a quantity says so, so it can miss the decomposition that ends a real window. It assumes that by-products never return, so that an uphill cycle can run, that a dose of Si or B limits itself, and that just one layer of a compound film can react in a cycle, and mixes freely. It also assumes that H and a co-reactant's own species don't crowd the precursor's, though in DFT's layers they do. Many windows rest on that, so a note gives rev-vdW-DF2's value with shared crowding where it differs. Each cycle has its own list of steps, whose choice can change a carbon-bearing precursor's growth hundreds of times, and decide whether there is any. A full layer can jam, since a step's products need their whole size in it, which can give a false lack of growth. Growth can be very sensitive to those sizes: making one residue 7% smaller cut one cycle's a hundredfold, and giving fragments that differ only in H their own sizes, in place of one, moved some onsets by over 200 K, in several functionals alike. Growth counts as the film's where it's near its composition, the precursor doesn't go on depositing with its residues, and no one foreign solid stays favoured, with over one atom a nm² of its foreign elements on the face, through all the doses (in unlimited growth, the precursor's) of the last cycle, or of most of the last ones where they swing. One usually is after some dose, so a real film may be impure. Growth doesn't count as self-limited where a longer dose of the precursor, or of a co-reactant with Al or Zn, was found to raise the deposit steeply, to several layers. All four functionals put every checked deposition from a halide, a carbonyl or RuO4 too far uphill, by about half of its enthalpy's mean size, so a lack of growth, or etching, may be false even where they agree. This model missed our pass mark against published processes (70% of each outcome right, and temperatures within 50 K, better than guessing their median and 75% in order). So did an earlier version, whose cases guided its changes. It ran at its own doses, on flat faces, and is fitted to no case, but wasn't built blind to any. Growth counted, self-limited or not, at any temperature that the paper tried, unless one foreign solid stayed favoured. The figures are rev-vdW-DF2's. Its new cases are too few for a pass. Of 6 processes that grew the metal, it grew it in 3, but all of those are just old cases with one more dose. In 6 that grew an oxide or a nitride, it grew no metal, but nothing else either. For 7 precursors, its temperatures of decomposition were a mean 219 K from the published ones (42% of the absolute temperature; +162 K with its sign), or 120 K (23%; +40 K) if their carbon can become graphite, against 85 K for guessing their median. Many of the published ones are only upper bounds, and one is disputed. On the old cases, which are no test of the changes, it grew the metal in 19 of the 24 that did (RPBE in 4, and rev-vdW-DF2 in 2 if every adsorbate crowds every other), and wrongly in 3 of the 11 that didn't. It was off by 78 K (16%; +58 K) in 18 lowest reported temperatures of growth, against 47 K for guessing, and by 267 K (50%; +255 K) in 8 of decomposition, or 126 K (24%; +37 K) with graphite, against 86 K. Temperatures outside 50 to 650 °C count as those ends, and without graphite 9 of the 15 precursors didn't decompose below 650 °C. Most of the processes that grew the metal burn the ligands of Ru, Rh or Ir, and none confirms the model's growth from a chloride, or of a silicide or an aluminide. The model also missed our pass mark on published processes for Co, Cu, Ni, Pt, W and four nitrides, with no silicide or aluminide among them. They were listed beforehand, but the model was then changed after runs on closely related cycles, and a few weren't calculated. In rev-vdW-DF2 it grew the metal in 13 of 15 that did (7 if every adsorbate crowds every other, and 4 in RPBE), though two of those were only a Cu precursor's own decomposition. The count stayed at 13 until more of nitrogen's steps were added, which made it 14, but that came after these results had been seen, so the gain is no test. It grew the metal in just 2 of 12 more that had been set aside as poorer tests. It grew a conducting nitride in 2 of 10 that did, and only from 450 °C. Of 28 that gave an oxide, another nitride or nothing, it wrongly grew the conductor in 11 (4 with that crowding), and nothing in 14. With O₂ or O₃ as the only co-reactant, all 12 processes of Co, Cu, Ni and W really gave oxides, but it gave the metal in 7. It was off by a mean 122 K (23% of the absolute temperature; +89 K with its sign) in 11 lowest reported temperatures of growth, most of all on the nitrides, against 79 K for guessing their median. In 11 temperatures of decomposition, many only bounds and none on Cu or Ni, it was off by 264 K (51%; +264 K), or 135 K (26%; +84 K) with graphite, against 66 K. Those figures count as 650 °C the 2 that didn't grow below that, and the 7 that didn't decompose (1 with graphite)."], "members": [{"member": "Ru(C2H5)Cp(CO)2", "note": "With shared crowding, 0 K. The precursor's own deposition leaves 0 K of rev-vdW-DF2's window if its carbon can also become graphite with no barrier. At 400 °C rev-vdW-DF2 favours solid C after Ru(C2H5)Cp(CO)2, by 0.84 eV an atom. The model keeps such atoms on top, for another dose to remove, so a real film may be less pure, or that solid. The precursor's carbon has no sink in the model's main runs, so any that stays shuts the face, and limits the growth by assumption. A lack of deposition by the precursor alone, or a window's upper end, is therefore no sign that it's stable. In the other limit, if its carbon can also become graphite with no barrier, which may be too easy, the precursor alone first goes on depositing at 325 °C in rev-vdW-DF2.", "rev-vdW-DF2": 50.0, "RPBE": 50.0}, {"member": "Ru(C6H6)(chd)", "note": "With shared crowding, 0 K. The precursor's own deposition leaves 0 K of rev-vdW-DF2's window if its carbon can also become graphite with no barrier. At 375 °C rev-vdW-DF2 favours solid C after Ru(C6H6)(chd), by 0.54 eV an atom. The model keeps such atoms on top, for another dose to remove, so a real film may be less pure, or that solid. At 50 °C in rev-vdW-DF2 the deposit rises in step with the precursor's dose, though the precursor alone deposits almost nothing. That run has only the shared steps, and may crowd the precursor's own O, N or Si differently, so either result may be false. The precursor's carbon has no sink in the model's main runs, so any that stays shuts the face, and limits the growth by assumption. A lack of deposition by the precursor alone, or a window's upper end, is therefore no sign that it's stable. In the other limit, if its carbon can also become graphite with no barrier, which may be too easy, the precursor alone first goes on depositing at 325 °C in rev-vdW-DF2. Growth counts as self-limited at 400 to 650 °C in r²SCAN+rVV10, though it's unlimited at a lower temperature. Only thresholds tell the two apart, so it may still rise in step with the dose. At 375 °C in r²SCAN+rVV10 the cycles don't settle, but swing, and their mean is given. Such swings need the model's uniform layer, and may not be real.", "rev-vdW-DF2": 75.0, "RPBE": 0.0}, {"member": "Ru(CH2CHCHCH2)(PhEt)", "note": "With shared crowding, 0 K. The precursor's own deposition leaves 25 K of rev-vdW-DF2's window if its carbon can also become graphite with no barrier. At 400 °C rev-vdW-DF2 favours solid C after Ru(CH2CHCHCH2)(PhEt), by 0.92 eV an atom. The model keeps such atoms on top, for another dose to remove, so a real film may be less pure, or that solid. As the precursor lands, a ligand already lets go of much of its hold on the metal, so its binding includes that, and its first barriers aren't those of the whole molecule. Whether a search finds such a form is partly chance, and can make similar precursors' binding differ by over 2 eV. The precursor's carbon has no sink in the model's main runs, so any that stays shuts the face, and limits the growth by assumption. A lack of deposition by the precursor alone, or a window's upper end, is therefore no sign that it's stable. In the other limit, if its carbon can also become graphite with no barrier, which may be too easy, the precursor alone first goes on depositing at 400 °C in rev-vdW-DF2. Such swings need the model's uniform layer, and may not be real.", "rev-vdW-DF2": 50.0, "r²SCAN+rVV10": 0.0, "RPBE": 125.0}, {"member": "Ru(EtCp)(dmpd)", "note": "With shared crowding, 0 K. The precursor's own deposition leaves 0 K of rev-vdW-DF2's window if its carbon can also become graphite with no barrier. At 375 °C rev-vdW-DF2 favours solid C after Ru(EtCp)(dmpd), by 0.46 eV an atom. The model keeps such atoms on top, for another dose to remove, so a real film may be less pure, or that solid. The precursor's carbon has no sink in the model's main runs, so any that stays shuts the face, and limits the growth by assumption. A lack of deposition by the precursor alone, or a window's upper end, is therefore no sign that it's stable. In the other limit, if its carbon can also become graphite with no barrier, which may be too easy, the precursor alone first goes on depositing at 300 °C in rev-vdW-DF2.", "rev-vdW-DF2": 75.0, "RPBE": 0.0}, {"member": "Ru(EtCp)2", "note": "With shared crowding, 0 K. The precursor's own deposition leaves 0 K of rev-vdW-DF2's window if its carbon can also become graphite with no barrier. At 375 °C rev-vdW-DF2 favours solid C after Ru(EtCp)2, by 0.46 eV an atom. The model keeps such atoms on top, for another dose to remove, so a real film may be less pure, or that solid. The precursor's carbon has no sink in the model's main runs, so any that stays shuts the face, and limits the growth by assumption. A lack of deposition by the precursor alone, or a window's upper end, is therefore no sign that it's stable. In the other limit, if its carbon can also become graphite with no barrier, which may be too easy, the precursor alone first goes on depositing at 325 °C in rev-vdW-DF2.", "rev-vdW-DF2": 75.0, "RPBE": 0.0}, {"member": "Ru(Me-amd)2(CO)2", "note": "With shared crowding, 75 K. The precursor's own deposition leaves 0 K of rev-vdW-DF2's window if its carbon can also become graphite with no barrier. At 350 °C rev-vdW-DF2 favours solid C after Ru(Me-amd)2(CO)2, by 0.79 eV an atom. The model keeps such atoms on top, for another dose to remove, so a real film may be less pure, or that solid. As the precursor lands, a ligand already lets go of much of its hold on the metal, so its binding includes that, and its first barriers aren't those of the whole molecule. Whether a search finds such a form is partly chance, and can make similar precursors' binding differ by over 2 eV. The precursor's carbon has no sink in the model's main runs, so any that stays shuts the face, and limits the growth by assumption. A lack of deposition by the precursor alone, or a window's upper end, is therefore no sign that it's stable.", "rev-vdW-DF2": 125.0, "r²SCAN+rVV10": 100.0, "RPBE": 0.0}, {"member": "Ru(PhEt)(chd)", "note": "With shared crowding, 0 K. The precursor's own deposition leaves 0 K of rev-vdW-DF2's window if its carbon can also become graphite with no barrier. At 400 °C rev-vdW-DF2 favours solid C after Ru(PhEt)(chd), by 0.68 eV an atom. The model keeps such atoms on top, for another dose to remove, so a real film may be less pure, or that solid. The precursor's carbon has no sink in the model's main runs, so any that stays shuts the face, and limits the growth by assumption. A lack of deposition by the precursor alone, or a window's upper end, is therefore no sign that it's stable. In the other limit, if its carbon can also become graphite with no barrier, which may be too easy, the precursor alone first goes on depositing at 350 °C in rev-vdW-DF2.", "r²SCAN+rVV10": 0.0, "RPBE": 0.0}, {"member": "Ru(acac)2(CO)2", "note": "With shared crowding, 0 K. The precursor's own deposition leaves 0 K of rev-vdW-DF2's window if its carbon can also become graphite with no barrier. At 375 °C rev-vdW-DF2 favours solid C after Ru(acac)2(CO)2, by 0.71 eV an atom. The model keeps such atoms on top, for another dose to remove, so a real film may be less pure, or that solid. As the precursor lands, a ligand already lets go of much of its hold on the metal, so its binding includes that, and its first barriers aren't those of the whole molecule. Whether a search finds such a form is partly chance, and can make similar precursors' binding differ by over 2 eV. The precursor's carbon has no sink in the model's main runs, so any that stays shuts the face, and limits the growth by assumption. A lack of deposition by the precursor alone, or a window's upper end, is therefore no sign that it's stable. In the other limit, if its carbon can also become graphite with no barrier, which may be too easy, the precursor alone first goes on depositing at 150 °C in rev-vdW-DF2.", "rev-vdW-DF2": 100.0, "r²SCAN+rVV10": 75.0, "RPBE": 0.0}, {"member": "Ru(acac)3", "note": "With shared crowding, 0 K. The precursor's own deposition leaves 0 K of rev-vdW-DF2's window if its carbon can also become graphite with no barrier. At 375 °C rev-vdW-DF2 favours solid C after Ru(acac)3, by 0.62 eV an atom. The model keeps such atoms on top, for another dose to remove, so a real film may be less pure, or that solid. As the precursor lands, a ligand already lets go of much of its hold on the metal, so its binding includes that, and its first barriers aren't those of the whole molecule. Whether a search finds such a form is partly chance, and can make similar precursors' binding differ by over 2 eV. The precursor's carbon has no sink in the model's main runs, so any that stays shuts the face, and limits the growth by assumption. A lack of deposition by the precursor alone, or a window's upper end, is therefore no sign that it's stable. In the other limit, if its carbon can also become graphite with no barrier, which may be too easy, the precursor alone first goes on depositing at 175 °C in rev-vdW-DF2.", "rev-vdW-DF2": 100.0, "r²SCAN+rVV10": 75.0, "RPBE": 0.0}, {"member": "Ru(chd)(CO)3", "note": "As the precursor lands, a ligand already lets go of much of its hold on the metal, so its binding includes that, and its first barriers aren't those of the whole molecule. Whether a search finds such a form is partly chance, and can make similar precursors' binding differ by over 2 eV. The precursor's carbon has no sink in the model's main runs, so any that stays shuts the face, and limits the growth by assumption. A lack of deposition by the precursor alone, or a window's upper end, is therefore no sign that it's stable. In the other limit, if its carbon can also become graphite with no barrier, which may be too easy, the precursor alone first goes on depositing at 75 °C in rev-vdW-DF2.", "rev-vdW-DF2": 0.0, "r²SCAN+rVV10": 0.0, "RPBE": 0.0}, {"member": "Ru(cymene)(chd)", "note": "With shared crowding, 0 K. The precursor's own deposition leaves 0 K of rev-vdW-DF2's window if its carbon can also become graphite with no barrier. At 375 °C rev-vdW-DF2 favours solid C after Ru(cymene)(chd), by 0.47 eV an atom. The model keeps such atoms on top, for another dose to remove, so a real film may be less pure, or that solid. The precursor's carbon has no sink in the model's main runs, so any that stays shuts the face, and limits the growth by assumption. A lack of deposition by the precursor alone, or a window's upper end, is therefore no sign that it's stable. In the other limit, if its carbon can also become graphite with no barrier, which may be too easy, the precursor alone first goes on depositing at 300 °C in rev-vdW-DF2.", "rev-vdW-DF2": 75.0, "RPBE": 0.0}, {"member": "Ru(dmbd)(CO)3", "note": "With shared crowding, 0 K. The precursor's own deposition leaves 0 K of rev-vdW-DF2's window if its carbon can also become graphite with no barrier. At 375 °C rev-vdW-DF2 favours solid C after Ru(dmbd)(CO)3, by 0.86 eV an atom. The model keeps such atoms on top, for another dose to remove, so a real film may be less pure, or that solid. As the precursor lands, a ligand already lets go of much of its hold on the metal, so its binding includes that, and its first barriers aren't those of the whole molecule. Whether a search finds such a form is partly chance, and can make similar precursors' binding differ by over 2 eV. The precursor's carbon has no sink in the model's main runs, so any that stays shuts the face, and limits the growth by assumption. A lack of deposition by the precursor alone, or a window's upper end, is therefore no sign that it's stable.", "rev-vdW-DF2": 75.0, "r²SCAN+rVV10": 50.0, "RPBE": 100.0}, {"member": "Ru(dmpd)2", "note": "With shared crowding, 75 K. The precursor's own deposition leaves 0 K of rev-vdW-DF2's window if its carbon can also become graphite with no barrier. At 350 °C rev-vdW-DF2 favours solid C after Ru(dmpd)2, by 0.69 eV an atom. The model keeps such atoms on top, for another dose to remove, so a real film may be less pure, or that solid. The precursor's carbon has no sink in the model's main runs, so any that stays shuts the face, and limits the growth by assumption. A lack of deposition by the precursor alone, or a window's upper end, is therefore no sign that it's stable.", "rev-vdW-DF2": 150.0, "r²SCAN+rVV10": 100.0, "RPBE": 0.0}, {"member": "Ru(tmm)(CO)3", "note": "With shared crowding, 0 K. The precursor's own deposition leaves 0 K of rev-vdW-DF2's window if its carbon can also become graphite with no barrier. At 375 °C rev-vdW-DF2 favours solid C after Ru(tmm)(CO)3, by 0.88 eV an atom. The model keeps such atoms on top, for another dose to remove, so a real film may be less pure, or that solid. The precursor's carbon has no sink in the model's main runs, so any that stays shuts the face, and limits the growth by assumption. A lack of deposition by the precursor alone, or a window's upper end, is therefore no sign that it's stable.", "rev-vdW-DF2": 75.0, "r²SCAN+rVV10": 50.0, "RPBE": 100.0}, {"member": "RuCp2", "note": "With shared crowding, 0 K. The precursor's own deposition leaves 0 K of rev-vdW-DF2's window if its carbon can also become graphite with no barrier. At 400 °C rev-vdW-DF2 favours solid C after RuCp2, by 0.86 eV an atom. The model keeps such atoms on top, for another dose to remove, so a real film may be less pure, or that solid. The precursor's carbon has no sink in the model's main runs, so any that stays shuts the face, and limits the growth by assumption. A lack of deposition by the precursor alone, or a window's upper end, is therefore no sign that it's stable. In the other limit, if its carbon can also become graphite with no barrier, which may be too easy, the precursor alone first goes on depositing at 325 °C in rev-vdW-DF2.", "rev-vdW-DF2": 50.0, "RPBE": 0.0}, {"member": "RuO4", "note": "With shared crowding, 75 K. The model keeps such atoms on top, for another dose to remove, so a real film may be less pure, or that solid. In r²SCAN+rVV10 the equations couldn't be integrated at some temperatures up to 400 °C, which count as giving no growth. RuO3 leaves as fast as its vapour pressure in the model allows at 425 to 650 °C in rev-vdW-DF2; 625 to 650 °C in r²SCAN+rVV10; 450 to 650 °C in optB88-vdW. That rate is an upper bound, and the pressure can be several powers of ten off, so any etching, onset or end of growth there is unsure. Up to 400 °C the film is etched as RuO3 in only some functionals (325 to 400 °C in RPBE), so that may be their error. At 325 °C that gas's vapour pressure is about 1e-8 Pa in rev-vdW-DF2, 1e-14 Pa in r²SCAN+rVV10, 1e-9 Pa in optB88-vdW and 1e3 Pa in RPBE. In rev-vdW-DF2 at 50 to 150 °C the cycles leave over 1.5 units of adsorbed oxide on each nm². It's crowded by its footprint, a rough rule on which the growth can depend strongly.", "rev-vdW-DF2": 225.0, "r²SCAN+rVV10": 50.0, "RPBE": 150.0}]}]}